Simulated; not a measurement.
{"property": "nucleation of a metal on a surface: a small cluster, flat against heaped", "metal": "Ag", "atoms": 2, "substrate": "hydroxylated monoclinic HfO₂(-111), with 2.3 terminal OH and 2.3 bridging OH per nm²", "series": ["Ag clusters on hydroxylated monoclinic HfO₂(-111), with 2.3 terminal OH and 2.3 bridging OH per nm², by the number of atoms", "Clusters of 2 atoms on hydroxylated monoclinic HfO₂(-111), with 2.3 terminal OH and 2.3 bridging OH per nm², by the metal", "Clusters of 2 Ag atoms, by the substrate"], "slab": "The slab was cut from the bulk crystal, with 3 trilayers, of which the lowest is held. Water was split on it, at places that were sought with the learned potential PET-MAD and ranked in r²SCAN+rVV10. Its back has the same ending, which is held too. Its cell has 126 atoms. A terminal OH can lean over to bridge two Hf at almost no change of energy, so an adsorbate can move it. On the like face of ZrO₂ every OH is bridging.", "method": "Plane-wave PAW DFT, with a dipole correction, a 2×2 k-mesh and 0.03 eV of Gaussian smearing, from which the energies are extrapolated to none. r²SCAN+rVV10 (cutoff 570 eV) chose the structures. PBEsol (510 eV) and rev-vdW-DF2 (510 eV) relaxed those again wherever they give a value, with no wider search. All are on r²SCAN+rVV10's lattice. HSE06+D3(BJ) (510 eV) gives single points on r²SCAN+rVV10's structures. In the DFT code each final energy had a search for lower electronic states with collinear spins, which doesn't try every magnetic order. There is no spin–orbit, zero-point or thermal term, and no vibrations were calculated. The free atom is in each method's lowest state, which needn't be the real atom's.", "search": "The learned potentials PET-MAD-S v1.6.0 and PET-OMat-S v1.0.0 (with D3) and a third one relaxed 350 random, grown and altered starts, and any that split or came within 4.3 Å of its periodic image was dropped. r²SCAN+rVV10 at 450 eV on a 1×1 k-mesh shifted off Γ began to relax 14 of their low structures, and went on with 6, of which 1 had the full settings. A potential also chose some of the relaxations' steps, but every structure here ends on DFT's own forces (at most 0.06 eV/Å, or 0.08 in the other relaxed methods).", "definitions": "A cluster is heaped if an atom sits on top of others, or stands over 1.2 Å above one and clearly further from the slab, so an upright one counts. Any other is called flat, and can be tilted, puckered or even three-dimensional. Either may be a saddle. One under which a bond of the slab has parted counts apart, as reacted. Reactions, alloying and defects weren't searched for. But for their difference, the energies are of the lower of flat and heaped, and a positive binding is a gain.", "known_errors": "This method missed our own marks against measurements. In r²SCAN+rVV10, dimers' binding on metals had a median error of 47% (0.09 eV; always guessing the measured median gives 34%), too strong in 6 of 14, with the right sign in 10 of 11 changes over 0.1 eV. Lone atoms' binding, nearly all on metals, had a median error of 26% (0.53 eV; always guessing the measured median gives 15%), too strong in 21 of 26, with the right sign in 48 of 62 changes over 0.1 eV. Whether the flat cluster of six is the lower gave the observed wetting in 50 of 59 pairs, and wrongly said 'wets' in 9 and 'does not wet' in 0, while guessing that metals alone are wetted gets 50. No nitride, silica or passivated face was among these. A search of twice the effort from another seed, on 25 random pairs of this sort, ended over 0.1 eV lower for 8 of 129 structures and as much higher for 1 (by at most 1.2 eV, or 11% of that one's binding against free atoms). It found 6 forms that the first hadn't, and missed 3. With a denser mesh (and a metal one layer thicker) or a wider sheet, the binding per atom of 12 clusters of four against free atoms moved by at most 0.09 eV (2%). Heaped less flat moved by at most 0.11 eV (10% of its mean size), but for one case whose new search missed the lowest heap, by 2.0 eV.", "energies_eV": {"binding per atom, against lone adatoms": {"r²SCAN+rVV10": 0.92, "PBEsol": 1.01, "rev-vdW-DF2": 0.9, "HSE06+D3(BJ)": 0.88}, "binding of the last atom, against a lone adatom": {"r²SCAN+rVV10": 1.83, "PBEsol": 2.01, "rev-vdW-DF2": 1.8, "HSE06+D3(BJ)": 1.76}, "energy per atom over the bulk metal": {"r²SCAN+rVV10": 1.38, "PBEsol": 1.43, "rev-vdW-DF2": 1.25}, "binding per atom, against free atoms": {"r²SCAN+rVV10": 1.79, "PBEsol": 1.65, "rev-vdW-DF2": 1.52, "HSE06+D3(BJ)": 1.61}}, "agreement_on_the_sign": {"binding per atom, against lone adatoms": "all 4 methods agree"}, "forms_not_found": {"heaped": "Of the heaped structures that r²SCAN+rVV10 followed, 6 became flat."}, "structures_in_r²SCAN+rVV10": {"surface_cell_ang": [[11.87, 0.0], [-4.94, 11.03]], "flat": {"shape": "a line", "raised_atoms": 0, "distances_between_neighbours_ang": [2.53], "each_atom's_nearest_in_the_slab_ang": ["O 2.29", "O 2.29"], "heights_over_the_clean_slab's_highest_atom_but_H_ang": [0.97, 0.94], "largest_move_of_a_slab_atom_but_H_ang": 0.49, "bader_charge_e": 0.05, "atoms'_Hirshfeld_moments_muB": [0.0, 0.0], "moment_of_the_cell_muB": 0.0, "highest_filled_and_lowest_empty_level_on_the_mesh_from_the_vacuum_eV": [-4.7, -2.26], "binding_within_the_cluster_lifted_off_and_frozen_eV": 1.78, "binding_of_that_frozen_cluster_to_the_slab_eV": 1.8, "distance_to_its_periodic_image_ang": 9.9, "atoms_from_its_middle_ang": ["Ag -1.01 0.77 0.02", "Ag 1.01 -0.77 -0.02"], "nearest_slab_atoms_ang": ["O -2.67 2.09 -0.85", "O 2.76 -1.94 -0.91", "O -0.54 1.96 -2.41", "H 3.60 -1.98 -0.44", "H -3.46 2.32 -0.35", "H -3.64 -0.05 -1.09", "Hf -0.13 -0.13 -2.74", "O 1.01 -1.95 -2.88", "O 1.91 0.45 -2.76", "H 1.93 -3.60 -1.16", "O -1.38 -1.76 -2.16"]}}, "states_in_HSE06+D3(BJ)": {"flat": {"moment_of_the_cell_muB": 0.0, "highest_filled_and_lowest_empty_level_on_the_mesh_from_the_vacuum_eV": [-4.81, -1.83]}, "clean slab": {"band_edges_from_the_vacuum_on_a_2x2_mesh_through_Gamma_eV": [-7.74, -1.76]}}, "lone_adatom": {"binding_against_the_free_atom_eV": {"r²SCAN+rVV10": 0.87, "PBEsol": 0.65, "rev-vdW-DF2": 0.62, "HSE06+D3(BJ)": 0.73}, "in_r²SCAN+rVV10": {"each_atom's_nearest_in_the_slab_ang": ["O 2.34"], "heights_over_the_clean_slab's_highest_atom_but_H_ang": [0.89], "largest_move_of_a_slab_atom_but_H_ang": 0.14, "bader_charge_e": 0.05, "atoms'_Hirshfeld_moments_muB": [0.7], "moment_of_the_cell_muB": 1.0, "highest_filled_and_lowest_empty_level_on_the_mesh_from_the_vacuum_eV": [-4.43, -3.23]}}, "free_atom's_unpaired_electrons": {"r²SCAN+rVV10": 1.0, "PBEsol": 1.0, "rev-vdW-DF2": 1.0, "HSE06+D3(BJ)": 1.0}, "bulk_metal_cohesive_energy_eV": {"r²SCAN+rVV10": 3.17, "PBEsol": 3.09, "rev-vdW-DF2": 2.77}, "clean_slab_in_r²SCAN+rVV10": {"band_edges_from_the_vacuum_on_a_2x2_mesh_through_Gamma_eV": [-7.01, -2.15]}, "run_times": ["relaxations with a learned potential, and not DFT, 5 runs (127 to 128 atoms): 2 to 16 s each on one shared H100.", "search for a cluster's structures on the learned potential PET-MAD-S v1.6.0, 2 runs (127 to 128 atoms): 489 to 736 s each on 8 vCPUs (AMD EPYC).", "search for a cluster's structures on the learned potential PET-OMat-S v1.0.0, 2 runs (127 to 128 atoms): 603 to 654 s each on 8 vCPUs (AMD EPYC).", "r²SCAN+rVV10 points of a first look at a cluster, in the DFT code, 9 runs (127 to 128 atoms): 176 to 576 s each on 8 vCPUs (AMD EPYC, AMD EPYC 9755, Intel Xeon).", "r²SCAN+rVV10 points of a first look at a cluster (first steps chosen on PET-MAD-S v1.6.0, corrected to them), in the DFT code, 5 runs (127 to 128 atoms): 201 to 1,288 s each on 8 vCPUs (AMD EPYC, AMD EPYC 9755, Intel Xeon).", "r²SCAN+rVV10 points of a first look at a cluster (first steps chosen on PET-OMat-S v1.0.0, corrected to them), in the DFT code, 8 runs (127 to 128 atoms): 211 to 623 s each on 8 vCPUs (AMD EPYC, AMD EPYC 9755, Intel Xeon).", "r²SCAN+rVV10 points that relax a cluster (first steps chosen on PET-MAD-S v1.6.0, corrected to them), in the DFT code, 3 runs (128 atoms): 149 to 292 s each on 8 vCPUs (AMD EPYC, Intel Xeon).", "r²SCAN+rVV10 points that relax a cluster (first steps chosen on PET-OMat-S v1.0.0, corrected to them), in the DFT code, 3 runs (128 atoms): 236 to 559 s each on 8 vCPUs (AMD EPYC, Intel Xeon).", "r²SCAN+rVV10 points that relax a cluster, with the search for lower states (first steps chosen on PET-MAD-S v1.6.0, corrected to them), in the DFT code (128 atoms): 576 s on 16 vCPUs (AMD EPYC).", "PBEsol points that relax a cluster, with the search for lower states (first steps chosen on PET-MAD-S v1.6.0, corrected to them), in the DFT code (128 atoms): 350 s on 16 vCPUs (Intel Xeon).", "rev-vdW-DF2 points that relax a cluster, with the search for lower states (first steps chosen on PET-MAD-S v1.6.0, corrected to them), in the DFT code (128 atoms): 262 s on 16 vCPUs (AMD EPYC).", "HSE06+D3(BJ) single point, with no result as it ran out of memory, 2 runs: 1,921 to 3,584 s each on 32 vCPUs (AMD EPYC, AMD EPYC 9755).", "HSE06+D3(BJ) single point of a cluster on its slab, with the search for lower states, in the DFT code (128 atoms): 102 s on one H100.", "r²SCAN+rVV10 single points of a cluster lifted off its slab, with the search for lower states, in the DFT code (2 atoms): 55 s on 8 vCPUs (Intel Xeon).", "r²SCAN+rVV10 relaxation of a clean slab (126 atoms): 1,119 s on 16 vCPUs (Intel Xeon).", "test of whether clusters break a slab's bonds, on the learned potential PET-MAD-S v1.6.0 (130 atoms): 304 s on 4 vCPUs (Intel Xeon).", "test of whether clusters break a slab's bonds, on the learned potential PET-OMat-S v1.0.0 (130 atoms): 297 s on 4 vCPUs (AMD EPYC).", "drawing of a cluster's random starts, 14 runs (127 to 132 atoms): 2 to 5 s each on 4 vCPUs (AMD EPYC).", "r²SCAN+rVV10 points that relax a cluster, in the DFT code, 4 runs (127 atoms): 98 to 153 s each on 8 vCPUs (AMD EPYC, Intel Xeon).", "r²SCAN+rVV10 points that relax a cluster, with the search for lower states, in the DFT code (127 atoms): 544 s on 16 vCPUs (AMD EPYC).", "PBEsol relaxation of a clean slab, 2 runs (126 atoms): 166 to 484 s each on 16 vCPUs (Intel Xeon).", "PBEsol points that relax a cluster, with the search for lower states, in the DFT code (127 atoms): 356 s on 16 vCPUs (AMD EPYC).", "rev-vdW-DF2 relaxation of a clean slab, 2 runs (126 atoms): 266 to 363 s each on 16 vCPUs (Intel Xeon).", "rev-vdW-DF2 points that relax a cluster, with the search for lower states, in the DFT code (127 atoms): 730 s on 16 vCPUs (Intel Xeon).", "HSE06+D3(BJ) single point of a cluster on its slab, with the search for lower states, in the DFT code (127 atoms): 2,346 s on 60 vCPUs (AMD EPYC).", "r²SCAN+rVV10 single point of a clean slab, with the search for lower states, in the DFT code (126 atoms): 700 s on 16 vCPUs (Intel Xeon).", "r²SCAN+rVV10 states of a free atom in the DFT code (1 atoms): 38 s on 8 vCPUs (AMD EPYC).", "r²SCAN+rVV10 relaxation of a bulk metal in the DFT code (1 atoms): 9 s on 8 vCPUs (AMD EPYC).", "r²SCAN+rVV10 single point of a clean slab, for its band edges, in the DFT code (126 atoms): 10 s on one H200.", "PBEsol single point of a clean slab, with the search for lower states, in the DFT code (126 atoms): 386 s on 16 vCPUs (Intel Xeon).", "PBEsol states of a free atom in the DFT code (1 atoms): 12 s on 8 vCPUs (AMD EPYC).", "PBEsol relaxation of a bulk metal in the DFT code (1 atoms): 8 s on 8 vCPUs (AMD EPYC).", "rev-vdW-DF2 single point of a clean slab, with the search for lower states, in the DFT code (126 atoms): 333 s on 16 vCPUs (Intel Xeon).", "rev-vdW-DF2 states of a free atom in the DFT code (1 atoms): 23 s on 8 vCPUs (AMD EPYC).", "rev-vdW-DF2 relaxation of a bulk metal in the DFT code (1 atoms): 9 s on 8 vCPUs (AMD EPYC).", "HSE06+D3(BJ) single point of a clean slab, with the search for lower states, in the DFT code (126 atoms): 95 s on one H200.", "HSE06+D3(BJ) states of a free atom in the DFT code (1 atoms): 24 s on 8 vCPUs (AMD EPYC).", "HSE06+D3(BJ) single point of a clean slab, for its band edges, in the DFT code (126 atoms): 20 s on one H200."]}